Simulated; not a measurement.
{"material": "P6/mmm SrPd₅(11-21) on Pmc2₁ AlGaN₂(010) [wurtzite (10-10)]", "family": "metals on semiconductors and insulators", "design": {"substrate": "AlGaN2", "film": "SrPd5", "fit": 1}, "method": "One abrupt interface between two stoichiometric slabs in vacuum, at 0 K, with the film strained to the substrate. Indices are on the axes of each space group's standard setting. Each crystal was relaxed beforehand in r²SCAN+rVV10 in VASP. The learned potential PET-MAD ranked its faces and endings, and with D3 chose the arrangement, and but for magnetic metals and some other magnets set the film's thinning and inner displacements and each slab's far face, which DFT holds as they are. r²SCAN+rVV10 in our DFT code (PAW, 480 eV, dipole correction) relaxed up to 6 Å on each side of the interface, and the same atoms of each slab alone, for up to three pairs of endings. The values are those of the pair with the highest work of separation less the cost of its two cuts, which is the potential's less what the bare slabs gain in DFT. Band edges are those of the unstrained bulk crystals in HSE06, plus any spin–orbit shift from r²SCAN in VASP, lined up by the atoms' potentials in each slab's middle, and followed to the interface along any field there.", "check_against_measurements": {"summary": "The barriers were compared with published measurements on 249 pairs, whatever face was measured and with a pair's two barriers related by its measured gap, and were 0.45 eV off for electrons and 0.53 for holes (root mean square), with the largest misses on wide gaps. Their differences between two substrates under one metal beat predicting none, though for electrons only narrowly without the gaps of over 5 eV, but those between two metals on one substrate didn't: they were 0.44 eV off against 0.38, though 70% of those measured at 0.2 eV or more had the right sign. The works were compared with those of 62 pairs, mostly from liquid drops on ceramics or glass and then raised by 28% (the median by which the solid metals' calculated surface energies exceed their liquids' measured surface tensions), and were 0.76 J/m² too high on average, most of all on nitrides, SiC and diamond, and their differences were worse than predicting none (1.04 against 0.54 J/m²). The dipole is unchecked. Where two metals' barriers were calculated to differ by 0.65 eV or more, the measured difference was typically a third of that, so a ranking of metals is the calculation's, and may not hold in real contacts. The 25 electron barriers that were calculated at 0.6 eV or less, with 1.5 eV or more for holes, were 0.5 eV too low on average. About a fifth of the library was added after this comparison: most of its magnets, ordered alloys and semimetals, every crystal of over 24 atoms, and those with Pr, Nd or a noble gas. Eleven electron barriers with those metals, seven of them Cr's, were then 0.77 eV off, or 0.43 without Cr on BN, which was 2.2 eV too low. Three more were stopped unfinished.", "properties": {"electron barrier": {"bar": "missed, with an error in a change of substrate of 0.63 eV, against a bar of 0.40 and 1.31 for predicting no change", "least_change_taken_as_resolved": "0.65 eV"}, "hole barrier": {"bar": "missed, with an error in a change of substrate of 0.80 eV, against a bar of 0.40 and 1.71 for predicting no change", "least_change_taken_as_resolved": "0.8 eV"}}, "failed": {"a barrier's change between two metals on one substrate": "an error of 0.44 eV, against a bar of 0.40 and 0.38 for predicting no change", "work of separation": "an error in a change of 1.04 J/m², against a bar of 0.45 and 0.54 for predicting no change"}}, "known_limit": "Against measurements of liquid metals on crystals with a gap, this method's works of separation did worse than predicting no change. They are those of ideal, clean faces, and can be many times the measured ones, above all on diamond, SiC and nitrides.", "warnings": ["Under this face, AlGaN₂'s ordered cell has planes with unlike shares of Ga and Al, where a random alloy's are alike. So its bare levels and the values belong to this ordering and ending, and needn't be the alloy's.", "AlGaN₂ is a small ordered cell, which stands for a crystal whose mixed atoms are usually disordered. Its gap and band edges may differ from a random one's by a few tenths of an eV.", "Nothing tests how far the two crystals would react in time, or whether this interface could be grown. Other faces, endings or oxygen contents can give very different values."], "substrate": {"formula": "AlGaN2", "space_group": "Pmc2_1", "lattice_lengths_A": [3.141, 5.435, 5.088], "face": "(010)", "cells_in_the_ending": 1, "outer_planes_before_relaxing": "GaN, AlN at 0.9 Å, AlN at 2.7 Å", "on_the_relaxed_bare_face": "each element's outermost atom lies at a depth of 0.0 Å for N, 0.2 Å for Ga and 0.8 Å for Al", "hse06_gap_eV": 4.39, "r2scan_rvv10_gap_without_spin_orbit_coupling_eV": 3.55, "spin_orbit_coupling_included": true, "bare_ionisation_energy_eV": 6.84, "bare_electron_affinity_eV": 2.45}, "film": {"formula": "SrPd5", "space_group": "P6/mmm", "lattice_lengths_A": [5.387, 5.387, 4.39], "face": "(11-21)", "cells_in_the_ending": 1, "outer_planes_before_relaxing": "SrPd₄, Pd at 1.1 Å, SrPd₄ at 2.3 Å", "on_the_relaxed_bare_face": "each element's outermost atom lies at a depth of 0.0 Å for Pd and 0.1 Å for Sr", "note": "The lattice lengths are the unstrained crystal's, and the bare levels the strained film's.", "bare_work_function_eV": 4.11}, "fit": "2 cells of SrPd₅(11-21) on 6 of AlGaN₂(010), with [1-100] along [100], in 95.9 Å² and 264 atoms; the film is strained by +1.0% and −1.2% in the plane and +0.4% along its normal", "values": {"electron_barrier_eV": 2.48, "hole_barrier_eV": 1.91, "work_of_separation_J_per_m2": 2.3, "shortest_distance_across_A": 2.08, "interface_dipole_eV": -0.82}, "standard_errors": {"work_of_separation_J_per_m2": 0.06, "electron_barrier_eV": 0.04, "hole_barrier_eV": 0.04, "interface_dipole_eV": 0.12, "shortest_distance_across_A": 0.02}, "definitions": {"electron_barrier_eV": "The substrate's conduction edge less the Fermi level.", "hole_barrier_eV": "The Fermi level less the substrate's valence edge.", "work_of_separation_J_per_m2": "The energy to part the interface into two relaxed slabs, with the film still strained.", "shortest_distance_across_A": "The shortest distance between an atom of the substrate and one of the film.", "interface_dipole_eV": "How far joining raises the film's levels against the substrate's, from where a common vacuum level puts them.", "standard_errors": "Rough allowances for tied endings, a field in a slab, charge in r²SCAN's bands or a semimetal's gap on the k-mesh. They aren't statistical, and leave out the method's own error."}, "search": ["the learned potential PET-MAD, with D3's dispersion, relaxed 32 placings of 2 pairs of endings, and has a work of separation of 2.35 J/m² for this one", "AlGaN₂ ends, before relaxing and in one cell of its face, in GaN, AlN at 0.9 Å, AlN at 2.7 Å", "SrPd₅ ends, before relaxing and in one cell of its face, in SrPd₄, Pd at 1.1 Å, SrPd₄ at 2.3 Å", "AlGaN₂'s indices are on its ordered cell's axes, and its (010) is the (10-10) face of its parent wurtzite"], "other_endings": ["in the same DFT with SrPd₅ ending in Pd, SrPd₄ at 1.1 Å, Pd at 2.3 Å, which ranks 0.12 J/m² behind: electron barrier 2.57 eV, hole barrier 1.82 eV, dipole −0.58 eV and work of separation 2.18 J/m², with a bare work function of 4.44 eV for SrPd₅ and Pd–N nearest across (its joined cell's furthest atom, of Pd, moved 0.74 Å)", "another pair of endings ties with the first, in this ranking or in the potential's alone, so its values could have come first"], "bonding": "shortest distance across 2.08 Å (Pd–N, the film's atom first); contacts within 1.17 times their covalent radii and 0.7 Å of both atoms' shortest: Pd–N 4.2 per nm² at 2.08–2.11 Å, Pd–Ga 6.3 per nm² at 2.40–2.63 Å, Sr–N 2.1 per nm² at 2.50 Å", "structure": {"cell_A": [[9.424, 0.0, 0.0], [0.0, 10.175, 0.0], [0.0, 0.0, 48.0]], "symbols": "Ga N Al N N Al N Ga Ga N Al N N Al N Ga Ga N Al N N Al N Ga Ga N Al N N Al N Ga Ga N Al N N Al N Ga Ga N Al N N Al N Ga Ga N Al N N Al N Ga Ga N Al N N Al N Ga Ga N Al N N Al N Ga Ga N Al N N Al N Ga Ga N Al N N Al N Ga Ga N Al N N Al N Ga Ga N Al N N Al N Ga Ga N Al N N Al N Ga Ga N Al N N Al N Ga Ga N Al N N Al N Ga Ga N Al N N Al N Ga Ga N Al N N Al N Ga Ga N Al N N Al N Ga Ga N Al N N Al N Ga Ga N Al N N Al N Ga Ga N Al N N Al N Ga Ga N Al N N Al N Ga Ga N Al N N Al N Ga Pd Sr Pd Pd Pd Pd Pd Sr Pd Pd Pd Pd Pd Sr Pd Pd Pd Pd Pd Sr Pd Pd Pd Pd Pd Sr Pd Pd Pd Pd Pd Sr Pd Pd Pd Pd Pd Sr Pd Pd Pd Pd Pd Sr Pd Pd Pd Pd Pd Sr Pd Pd Pd Pd Pd Sr Pd Pd Pd Pd Pd Sr Pd Pd Pd Pd Pd Sr Pd Pd Pd Pd", "substrate_atoms": 192, "positions_from_the_learned_potential_A": [[9.42, 0.17, 7.07], [0.0, 1.96, 6.86], [1.57, 2.53, 7.62], [1.57, 4.42, 7.73], [1.57, 1.89, 9.46], [1.57, 0.01, 9.55], [9.42, 4.5, 10.37], [9.42, 2.53, 10.39], [0.0, 0.0, 12.23], [0.0, 1.96, 12.26], [1.57, 2.54, 13.13], [1.57, 4.43, 13.17], [1.57, 1.89, 14.9], [1.57, 0.0, 14.93], [0.0, 4.51, 15.8], [0.0, 2.55, 15.83], [0.0, 0.0, 17.66], [0.0, 1.96, 17.69], [1.57, 2.54, 18.57], [1.57, 4.43, 18.6], [1.57, 1.89, 20.33], [1.57, 0.0, 20.37], [0.0, 4.51, 21.24], [0.0, 2.55, 21.27], [0.01, 10.18, 23.09], [0.0, 1.96, 23.12], [1.57, 2.56, 23.99], [1.55, 4.44, 24.05], [1.55, 1.88, 25.78], [1.57, 10.16, 25.78], [9.38, 4.49, 26.62], [9.39, 2.59, 26.65], [9.42, 5.26, 7.07], [0.0, 7.05, 6.86], [1.57, 7.62, 7.62], [1.57, 9.51, 7.73], [1.57, 6.98, 9.46], [1.57, 5.1, 9.55], [9.42, 9.59, 10.37], [9.42, 7.62, 10.39], [0.0, 5.09, 12.23], [0.0, 7.05, 12.26], [1.57, 7.63, 13.13], [1.57, 9.52, 13.17], [1.57, 6.98, 14.9], [1.57, 5.09, 14.93], [0.0, 9.6, 15.8], [0.0, 7.63, 15.83], [0.0, 5.09, 17.66], [0.0, 7.05, 17.69], [1.57, 7.63, 18.57], [1.57, 9.52, 18.6], [1.57, 6.98, 20.33], [1.57, 5.09, 20.37], [0.0, 9.6, 21.24], [0.0, 7.63, 21.27], [9.41, 5.09, 23.1], [0.0, 7.05, 23.12], [1.57, 7.64, 23.99], [1.59, 9.53, 24.01], [1.55, 6.98, 25.78], [1.54, 5.1, 25.83], [0.04, 9.56, 26.62], [9.39, 7.67, 26.65], [3.14, 0.17, 7.07], [3.14, 1.96, 6.86], [4.71, 2.53, 7.62], [4.71, 4.42, 7.73], [4.71, 1.89, 9.46], [4.71, 0.01, 9.55], [3.14, 4.5, 10.37], [3.14, 2.53, 10.39], [3.14, 0.0, 12.23], [3.14, 1.96, 12.26], [4.71, 2.54, 13.13], [4.71, 4.43, 13.17], [4.71, 1.89, 14.9], [4.71, 0.0, 14.93], [3.14, 4.51, 15.8], [3.14, 2.55, 15.83], [3.14, 0.0, 17.66], [3.14, 1.96, 17.69], [4.71, 2.54, 18.57], [4.71, 4.43, 18.6], [4.71, 1.89, 20.33], [4.71, 0.0, 20.37], [3.14, 4.51, 21.24], [3.14, 2.55, 21.27], [3.16, 0.0, 23.09], [3.14, 1.96, 23.14], [4.72, 2.55, 23.99], [4.69, 4.44, 24.01], [4.74, 1.89, 25.78], [4.74, 0.01, 25.83], [3.13, 4.5, 26.62], [3.15, 2.57, 26.63], [3.14, 5.26, 7.07], [3.14, 7.05, 6.86], [4.71, 7.62, 7.62], [4.71, 9.51, 7.73], [4.71, 6.98, 9.46], [4.71, 5.1, 9.55], [3.14, 9.59, 10.37], [3.14, 7.62, 10.39], [3.14, 5.09, 12.23], [3.14, 7.05, 12.26], [4.71, 7.63, 13.13], [4.71, 9.52, 13.17], [4.71, 6.98, 14.9], [4.71, 5.09, 14.93], [3.14, 9.6, 15.8], [3.14, 7.63, 15.83], [3.14, 5.09, 17.66], [3.14, 7.05, 17.69], [4.71, 7.63, 18.57], [4.71, 9.52, 18.6], [4.71, 6.98, 20.33], [4.71, 5.09, 20.37], [3.14, 9.6, 21.24], [3.14, 7.63, 21.27], [3.12, 5.09, 23.09], [3.14, 7.05, 23.14], [4.72, 7.64, 23.99], [4.73, 9.53, 24.04], [4.74, 6.97, 25.78], [4.71, 5.07, 25.78], [3.15, 9.59, 26.62], [3.13, 7.65, 26.63], [6.28, 0.17, 7.07], [6.28, 1.96, 6.86], [7.85, 2.53, 7.62], [7.85, 4.42, 7.73], [7.85, 1.89, 9.46], [7.85, 0.01, 9.55], [6.28, 4.5, 10.37], [6.28, 2.53, 10.39], [6.28, 0.0, 12.23], [6.28, 1.96, 12.26], [7.85, 2.54, 13.13], [7.85, 4.43, 13.17], [7.85, 1.89, 14.9], [7.85, 0.0, 14.93], [6.28, 4.51, 15.8], [6.28, 2.55, 15.83], [6.28, 0.0, 17.66], [6.28, 1.96, 17.69], [7.85, 2.54, 18.57], [7.85, 4.43, 18.6], [7.85, 1.89, 20.33], [7.85, 0.0, 20.37], [6.28, 4.51, 21.24], [6.28, 2.55, 21.27], [6.29, 0.0, 23.1], [6.28, 1.96, 23.12], [7.85, 2.55, 23.96], [7.84, 4.44, 24.01], [7.86, 1.86, 25.72], [7.92, 10.16, 25.81], [6.24, 4.47, 26.62], [6.32, 2.58, 26.66], [6.28, 5.26, 7.07], [6.28, 7.05, 6.86], [7.85, 7.62, 7.62], [7.85, 9.51, 7.73], [7.85, 6.98, 9.46], [7.85, 5.1, 9.55], [6.28, 9.59, 10.37], [6.28, 7.62, 10.39], [6.28, 5.09, 12.23], [6.28, 7.05, 12.26], [7.85, 7.63, 13.13], [7.85, 9.52, 13.17], [7.85, 6.98, 14.9], [7.85, 5.09, 14.93], [6.28, 9.6, 15.8], [6.28, 7.63, 15.83], [6.28, 5.09, 17.66], [6.28, 7.05, 17.69], [7.85, 7.63, 18.57], [7.85, 9.52, 18.6], [7.85, 6.98, 20.33], [7.85, 5.09, 20.37], [6.28, 9.6, 21.24], [6.28, 7.63, 21.27], [6.27, 5.09, 23.09], [6.28, 7.05, 23.12], [7.86, 7.64, 23.96], [7.86, 9.52, 24.01], [7.85, 6.95, 25.72], [7.79, 5.07, 25.81], [6.33, 9.58, 26.62], [6.32, 7.68, 26.64], [5.49, 10.07, 41.14], [5.49, 2.93, 40.24], [7.0, 8.13, 40.18], [3.97, 8.13, 40.18], [7.83, 0.49, 40.21], [3.14, 0.49, 40.2], [5.49, 6.18, 39.12], [5.49, 9.46, 37.89], [2.34, 9.44, 37.95], [8.63, 9.44, 37.95], [3.12, 1.83, 37.91], [7.86, 1.83, 37.91], [5.48, 2.54, 36.77], [5.48, 5.77, 35.64], [7.05, 0.68, 35.64], [3.91, 0.68, 35.64], [3.13, 8.31, 35.64], [7.84, 8.31, 35.64], [5.48, 9.01, 34.48], [5.49, 2.07, 33.39], [7.08, 7.18, 33.3], [3.92, 7.18, 33.33], [7.83, 9.73, 33.33], [3.11, 9.72, 33.38], [5.52, 5.36, 32.19], [5.47, 8.7, 31.08], [2.26, 8.52, 31.17], [8.63, 8.51, 31.07], [3.2, 0.87, 31.08], [7.72, 0.86, 30.97], [5.42, 1.72, 29.68], [0.65, 10.17, 28.96], [6.84, 9.94, 28.61], [3.68, 10.1, 28.59], [3.38, 7.54, 29.0], [2.88, 2.45, 29.0], [0.77, 4.98, 41.14], [0.77, 8.01, 40.24], [2.29, 3.04, 40.18], [8.68, 3.04, 40.18], [3.12, 5.58, 40.21], [7.85, 5.58, 40.2], [0.77, 1.1, 39.12], [0.77, 4.37, 37.89], [7.05, 4.35, 37.95], [3.92, 4.35, 37.95], [7.83, 6.91, 37.91], [3.14, 6.91, 37.91], [0.77, 7.62, 36.77], [0.77, 0.68, 35.64], [2.34, 5.77, 35.64], [8.62, 5.77, 35.64], [7.84, 3.22, 35.64], [3.13, 3.22, 35.64], [0.77, 3.92, 34.48], [0.76, 7.16, 33.39], [2.34, 2.09, 33.33], [8.6, 2.09, 33.3], [3.15, 4.63, 33.38], [7.85, 4.64, 33.33], [0.74, 0.27, 32.19], [0.79, 3.62, 31.09], [7.04, 3.42, 31.07], [4.0, 3.43, 31.16], [7.96, 5.95, 30.97], [3.07, 5.95, 31.08], [0.85, 6.8, 29.7], [5.6, 5.09, 28.95], [2.58, 5.01, 28.59], [8.86, 4.85, 28.6], [7.92, 2.35, 28.72], [7.78, 7.44, 28.72]], "relaxed_positions_A": [[9.42, 0.17, 7.07], [0.0, 1.96, 6.86], [1.57, 2.53, 7.62], [1.57, 4.42, 7.73], [1.57, 1.89, 9.46], [1.57, 0.01, 9.55], [9.42, 4.5, 10.37], [9.42, 2.53, 10.39], [0.0, 0.0, 12.23], [0.0, 1.96, 12.26], [1.57, 2.54, 13.13], [1.57, 4.43, 13.17], [1.57, 1.89, 14.9], [1.57, 0.0, 14.93], [0.0, 4.51, 15.8], [0.0, 2.55, 15.83], [0.0, 0.0, 17.66], [0.0, 1.96, 17.69], [1.57, 2.54, 18.57], [1.57, 4.43, 18.6], [1.57, 1.89, 20.33], [1.57, 0.0, 20.37], [0.0, 4.51, 21.24], [0.0, 2.55, 21.27], [0.01, 10.18, 23.09], [0.0, 1.96, 23.12], [1.56, 2.55, 24.0], [1.55, 4.44, 24.04], [1.55, 1.86, 25.79], [1.58, 10.14, 25.79], [9.38, 4.47, 26.6], [9.39, 2.57, 26.67], [9.42, 5.26, 7.07], [0.0, 7.05, 6.86], [1.57, 7.62, 7.62], [1.57, 9.51, 7.73], [1.57, 6.98, 9.46], [1.57, 5.1, 9.55], [9.42, 9.59, 10.37], [9.42, 7.62, 10.39], [0.0, 5.09, 12.23], [0.0, 7.05, 12.26], [1.57, 7.63, 13.13], [1.57, 9.52, 13.17], [1.57, 6.98, 14.9], [1.57, 5.09, 14.93], [0.0, 9.6, 15.8], [0.0, 7.63, 15.83], [0.0, 5.09, 17.66], [0.0, 7.05, 17.69], [1.57, 7.63, 18.57], [1.57, 9.52, 18.6], [1.57, 6.98, 20.33], [1.57, 5.09, 20.37], [0.0, 9.6, 21.24], [0.0, 7.63, 21.27], [9.41, 5.09, 23.1], [0.0, 7.04, 23.12], [1.56, 7.63, 24.0], [1.59, 9.52, 24.01], [1.54, 6.96, 25.79], [1.54, 5.08, 25.83], [0.04, 9.54, 26.63], [9.38, 7.64, 26.7], [3.14, 0.17, 7.07], [3.14, 1.96, 6.86], [4.71, 2.53, 7.62], [4.71, 4.42, 7.73], [4.71, 1.89, 9.46], [4.71, 0.01, 9.55], [3.14, 4.5, 10.37], [3.14, 2.53, 10.39], [3.14, 0.0, 12.23], [3.14, 1.96, 12.26], [4.71, 2.54, 13.13], [4.71, 4.43, 13.17], [4.71, 1.89, 14.9], [4.71, 0.0, 14.93], [3.14, 4.51, 15.8], [3.14, 2.55, 15.83], [3.14, 0.0, 17.66], [3.14, 1.96, 17.69], [4.71, 2.54, 18.57], [4.71, 4.43, 18.6], [4.71, 1.89, 20.33], [4.71, 0.0, 20.37], [3.14, 4.51, 21.24], [3.14, 2.55, 21.27], [3.16, -0.0, 23.1], [3.14, 1.96, 23.14], [4.72, 2.54, 24.0], [4.69, 4.43, 24.01], [4.74, 1.88, 25.79], [4.74, -0.01, 25.83], [3.12, 4.47, 26.61], [3.15, 2.54, 26.64], [3.14, 5.26, 7.07], [3.14, 7.05, 6.86], [4.71, 7.62, 7.62], [4.71, 9.51, 7.73], [4.71, 6.98, 9.46], [4.71, 5.1, 9.55], [3.14, 9.59, 10.37], [3.14, 7.62, 10.39], [3.14, 5.09, 12.23], [3.14, 7.05, 12.26], [4.71, 7.63, 13.13], [4.71, 9.52, 13.17], [4.71, 6.98, 14.9], [4.71, 5.09, 14.93], [3.14, 9.6, 15.8], [3.14, 7.63, 15.83], [3.14, 5.09, 17.66], [3.14, 7.05, 17.69], [4.71, 7.63, 18.57], [4.71, 9.52, 18.6], [4.71, 6.98, 20.33], [4.71, 5.09, 20.37], [3.14, 9.6, 21.24], [3.14, 7.63, 21.27], [3.12, 5.09, 23.1], [3.14, 7.05, 23.14], [4.72, 7.64, 24.0], [4.73, 9.52, 24.04], [4.73, 6.95, 25.79], [4.7, 5.05, 25.79], [3.16, 9.56, 26.6], [3.13, 7.63, 26.64], [6.28, 0.17, 7.07], [6.28, 1.96, 6.86], [7.85, 2.53, 7.62], [7.85, 4.42, 7.73], [7.85, 1.89, 9.46], [7.85, 0.01, 9.55], [6.28, 4.5, 10.37], [6.28, 2.53, 10.39], [6.28, 0.0, 12.23], [6.28, 1.96, 12.26], [7.85, 2.54, 13.13], [7.85, 4.43, 13.17], [7.85, 1.89, 14.9], [7.85, 0.0, 14.93], [6.28, 4.51, 15.8], [6.28, 2.55, 15.83], [6.28, 0.0, 17.66], [6.28, 1.96, 17.69], [7.85, 2.54, 18.57], [7.85, 4.43, 18.6], [7.85, 1.89, 20.33], [7.85, 0.0, 20.37], [6.28, 4.51, 21.24], [6.28, 2.55, 21.27], [6.29, -0.0, 23.1], [6.28, 1.96, 23.12], [7.85, 2.55, 23.97], [7.84, 4.43, 24.01], [7.86, 1.85, 25.72], [7.92, 10.14, 25.81], [6.24, 4.45, 26.63], [6.33, 2.55, 26.7], [6.28, 5.26, 7.07], [6.28, 7.05, 6.86], [7.85, 7.62, 7.62], [7.85, 9.51, 7.73], [7.85, 6.98, 9.46], [7.85, 5.1, 9.55], [6.28, 9.59, 10.37], [6.28, 7.62, 10.39], [6.28, 5.09, 12.23], [6.28, 7.05, 12.26], [7.85, 7.63, 13.13], [7.85, 9.52, 13.17], [7.85, 6.98, 14.9], [7.85, 5.09, 14.93], [6.28, 9.6, 15.8], [6.28, 7.63, 15.83], [6.28, 5.09, 17.66], [6.28, 7.05, 17.69], [7.85, 7.63, 18.57], [7.85, 9.52, 18.6], [7.85, 6.98, 20.33], [7.85, 5.09, 20.37], [6.28, 9.6, 21.24], [6.28, 7.63, 21.27], [6.27, 5.09, 23.09], [6.28, 7.05, 23.12], [7.86, 7.64, 23.97], [7.86, 9.52, 24.01], [7.85, 6.94, 25.72], [7.79, 5.06, 25.81], [6.33, 9.55, 26.6], [6.31, 7.66, 26.67], [5.49, 10.1, 41.15], [5.49, 2.96, 40.25], [7.01, 8.16, 40.18], [3.98, 8.16, 40.18], [7.84, 0.53, 40.21], [3.14, 0.52, 40.21], [5.49, 6.22, 39.13], [5.49, 9.49, 37.9], [2.34, 9.47, 37.95], [8.63, 9.47, 37.95], [3.12, 1.86, 37.92], [7.86, 1.86, 37.91], [5.49, 2.57, 36.78], [5.49, 5.8, 35.64], [7.06, 0.71, 35.64], [3.92, 0.71, 35.64], [3.13, 8.35, 35.64], [7.84, 8.35, 35.64], [5.49, 9.04, 34.49], [5.49, 2.1, 33.41], [7.07, 7.2, 33.3], [3.94, 7.21, 33.33], [7.84, 9.75, 33.34], [3.1, 9.75, 33.39], [5.52, 5.37, 32.19], [5.49, 8.74, 31.09], [2.28, 8.52, 31.19], [8.66, 8.48, 31.13], [3.2, 0.87, 31.07], [7.71, 0.85, 30.96], [5.4, 1.76, 29.65], [0.63, 10.14, 28.98], [6.82, 10.0, 28.57], [3.65, 10.13, 28.58], [3.44, 7.56, 29.02], [2.82, 2.47, 29.02], [0.78, 5.01, 41.15], [0.78, 8.05, 40.25], [2.29, 3.07, 40.18], [8.69, 3.07, 40.18], [3.13, 5.61, 40.21], [7.86, 5.61, 40.21], [0.78, 1.13, 39.13], [0.78, 4.4, 37.9], [7.06, 4.38, 37.95], [3.92, 4.39, 37.95], [7.83, 6.95, 37.92], [3.15, 6.95, 37.91], [0.78, 7.66, 36.78], [0.78, 0.71, 35.64], [2.35, 5.8, 35.64], [8.63, 5.8, 35.64], [7.84, 3.26, 35.64], [3.13, 3.26, 35.64], [0.78, 3.95, 34.49], [0.77, 7.19, 33.41], [2.33, 2.12, 33.33], [8.62, 2.12, 33.31], [3.17, 4.66, 33.39], [7.85, 4.67, 33.34], [0.74, 0.28, 32.19], [0.77, 3.65, 31.09], [7.03, 3.39, 31.13], [3.99, 3.43, 31.19], [7.98, 5.94, 30.95], [3.07, 5.96, 31.07], [0.86, 6.85, 29.66], [5.63, 5.06, 28.98], [2.62, 5.04, 28.58], [8.88, 4.91, 28.57], [7.95, 2.4, 28.76], [7.75, 7.49, 28.76]], "largest_force_eV_per_A": 0.05}, "run_times": ["structure search with the learned potential PET-MAD and D3 (264 atoms): 656 s on 16 vCPUs (AMD EPYC).", "r²SCAN+rVV10 potentials and edges of a bulk crystal in our DFT code (8 atoms): 5 s on 16 vCPUs (AMD EPYC).", "HSE06 band edges of a bulk crystal in our DFT code (8 atoms): 7 s on 16 vCPUs (AMD EPYC).", "r²SCAN+rVV10 relaxation of a slab in our DFT code, 5 runs (72 to 264 atoms): 93 to 1,201 s each on 16 vCPUs (Intel Xeon).", "r²SCAN+rVV10 single point of a slab in our DFT code, 2 runs (264 atoms): 519 to 605 s each on 60 vCPUs (AMD EPYC).", "r²SCAN+rVV10 single point of a slab in our DFT code, 3 runs (72 to 192 atoms): 174 to 340 s each on 16 vCPUs (Intel Xeon)."]}